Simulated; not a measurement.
{"material": "P-4m2 Ga₂AsP(100) [zincblende (110)] on I4/mmm Nd₂O₂Te(101)", "family": "junctions of semiconductors and insulators", "design": {"substrate": "Nd2O2Te", "film": "Ga2AsP", "fit": 1}, "method": "One abrupt interface between two stoichiometric slabs in vacuum, at 0 K, with the film strained to the substrate. Indices are on the axes of each space group's standard setting. Each crystal was relaxed beforehand in r²SCAN+rVV10 in VASP. The learned potential PET-MAD ranked its faces and endings, and with D3 chose the arrangement, and but for magnetic metals and some other magnets set the film's thinning and inner displacements and each slab's far face, which DFT holds as they are. r²SCAN+rVV10 in our DFT code (PAW, 480 eV, dipole correction) relaxed up to 6 Å on each side of the interface, and the same atoms of each slab alone, for up to three pairs of endings. The values are those of the pair with the highest work of separation less the cost of its two cuts, which is the potential's less what the bare slabs gain in DFT. Band edges are those of the unstrained bulk crystals in HSE06, plus any spin–orbit shift from r²SCAN in VASP, lined up by the atoms' potentials in each slab's middle, and followed to the interface along any field there.", "check_against_measurements": {"summary": "The valence offsets were compared with published measurements on 103 pairs, whatever face was measured, and the conduction offsets on 40, many of them derived from measured gaps. They were 0.91 and 0.93 eV off (root mean square). Half of the valence offsets were within 0.38 eV, but 19 missed by over 1 eV, and the worst by 3.9 eV. Sorted afterwards, those with a face that is said to be made neutral by a partly filled plane, or with a warning of a field, did no better than predicting no change, and those with a gap of over 6 eV were about 1.2 eV off. The work and the dipole are unchecked. About a fifth of the library was added after this comparison: most of its magnets, ordered alloys and semimetals, every crystal of over 24 atoms, and those with Pr, Nd or a noble gas.", "properties": {"valence offset": {"bar": "missed, with a mean error in a change of 0.92 eV, against a bar of 0.35 and 1.76 for predicting no change", "least_change_taken_as_resolved": "0.95 eV"}, "conduction offset": {"bar": "missed, with a mean error in a change of 0.70 eV, against a bar of 0.35 and 1.42 for predicting no change", "least_change_taken_as_resolved": "0.95 eV"}}}, "warnings": ["Under this face, Ga₂AsP's ordered cell has planes with unlike shares of As and P, where a random alloy's are alike. So its bare levels and the values belong to this ordering and ending, and needn't be the alloy's.", "The 4f electrons of Nd are held in the core, as for a trivalent atom, by pslibrary's PAW files with an added f projector that was set by agreement with VASP.", "In real Nd₂O₂Te, 4f levels can lie inside this gap, which may then be narrower, and neither code has them.", "Ga₂AsP is a small ordered cell, which stands for a crystal whose mixed atoms are usually disordered. Its gap and band edges may differ from a random one's by a few tenths of an eV.", "Nothing tests how far the two crystals would react in time, or whether this interface could be grown. Other faces, endings or oxygen contents can give very different values."], "substrate": {"formula": "Nd2O2Te", "space_group": "I4/mmm", "lattice_lengths_A": [4.046, 4.046, 12.863], "face": "(101)", "cells_in_the_ending": 1, "outer_planes_before_relaxing": "Nd, O at 0.3 Å, Te at 1.3 Å, O at 2.3 Å", "on_the_relaxed_bare_face": "each element's outermost atom lies at a depth of 0.0 Å for Nd, 0.0 Å for O and 1.1 Å for Te", "hse06_gap_eV": 2.17, "r2scan_rvv10_gap_without_spin_orbit_coupling_eV": 1.97, "spin_orbit_coupling_included": true, "bare_ionisation_energy_eV": 3.16, "bare_electron_affinity_eV": 0.99}, "film": {"formula": "Ga2AsP", "space_group": "P-4m2", "lattice_lengths_A": [3.912, 3.912, 5.561], "face": "(100)", "cells_in_the_ending": 1, "outer_planes_before_relaxing": "GaP, GaAs at 2.0 Å", "on_the_relaxed_bare_face": "each element's outermost atom lies at a depth of 0.0 Å for P, 0.5 Å for Ga and 2.1 Å for As", "note": "The lattice lengths are the unstrained crystal's, and the bare levels the strained film's.", "hse06_gap_eV": 1.76, "r2scan_rvv10_gap_without_spin_orbit_coupling_eV": 1.45, "spin_orbit_coupling_included": true, "bare_ionisation_energy_eV": 5.4, "bare_electron_affinity_eV": 3.64}, "fit": "5 cells of Ga₂AsP(100) on 4 of Nd₂O₂Te(101), with [01-1] along [1-1-1], in 109.1 Å² and 220 atoms; the film is strained by +3.5% and −3.1% in the plane and −0.2% along its normal", "values": {"valence_offset_eV": -0.72, "conduction_offset_eV": -1.13, "work_of_separation_J_per_m2": 0.55, "shortest_distance_across_A": 2.68, "interface_dipole_eV": 1.52, "alignment": "staggered (type II), with the lower conduction edge in Ga₂AsP and the higher valence edge in Nd₂O₂Te"}, "standard_errors": {}, "definitions": {"valence_offset_eV": "The film's valence edge less the substrate's.", "conduction_offset_eV": "The film's conduction edge less the substrate's.", "work_of_separation_J_per_m2": "The energy to part the interface into two relaxed slabs, with the film still strained.", "shortest_distance_across_A": "The shortest distance between an atom of the substrate and one of the film.", "interface_dipole_eV": "How far joining raises the film's levels against the substrate's, from where a common vacuum level puts them."}, "search": ["the learned potential PET-MAD, with D3's dispersion, relaxed 32 placings of 2 pairs of endings, and has a work of separation of 0.51 J/m² for this one", "Nd₂O₂Te ends, before relaxing and in one cell of its face, in Nd, O at 0.3 Å, Te at 1.3 Å, O at 2.3 Å", "Ga₂AsP ends, before relaxing and in one cell of its face, in GaP, GaAs at 2.0 Å", "Ga₂AsP's indices are on its ordered cell's axes, and its (100) is the (110) face of its parent zincblende", "the potential has no spin, and was given La in place of Nd"], "other_endings": ["in the same DFT with Ga₂AsP ending in GaAs, GaP at 2.0 Å, which ranks 0.15 J/m² behind: valence offset −1.22 eV, conduction offset −1.63 eV, dipole +1.02 eV and work of separation 0.40 J/m², with a bare ionisation energy of 5.40 eV for Ga₂AsP and As–Nd nearest across (its joined cell's furthest atom, of Ga, moved 0.63 Å; less sure, for a field in a slab and next to no gap in the joined cell)"], "bonding": "shortest distance across 2.68 Å (Ga–Te, the film's atom first); contacts within 1.17 times their covalent radii and 0.7 Å of both atoms' shortest: Ga–Te 0.9 per nm² at 2.68 Å, P–Nd 3.7 per nm² at 2.97–3.22 Å", "structure": {"cell_A": [[2.023, 6.742, 0.0], [-14.16, 6.742, 0.0], [0.0, 0.0, 56.0]], "symbols": "Nd O Te O Nd Nd O Te O Nd Nd O Te O Nd Nd O Te O Nd Nd O Te O Nd Nd O Te O Nd Nd O Te O Nd Nd O Te O Nd Nd O Te O Nd Nd O Te O Nd Nd O Te O Nd Nd O Te O Nd Nd O Te O Nd Nd O Te O Nd Nd O Te O Nd Nd O Te O Nd Nd O Te O Nd Nd O Te O Nd Nd O Te O Nd Nd O Te O Nd Ga As Ga P Ga As Ga P Ga As Ga P Ga As Ga P Ga As Ga P Ga As Ga P Ga As Ga P Ga As Ga P Ga As Ga P Ga As Ga P Ga As Ga P Ga As Ga P Ga As Ga P Ga As Ga P Ga As Ga P Ga As Ga P Ga As Ga P Ga As Ga P Ga As Ga P Ga As Ga P Ga As Ga P Ga As Ga P Ga As Ga P Ga As Ga P Ga As Ga P Ga As Ga P Ga As Ga P Ga As Ga P Ga As Ga P Ga As Ga P", "substrate_atoms": 100, "positions_from_the_learned_potential_A": [[-10.11, 7.16, 6.68], [-8.09, 8.18, 6.82], [-10.11, 11.47, 7.76], [-10.11, 7.85, 8.8], [-8.09, 9.04, 9.07], [-10.11, 6.12, 10.44], [-8.09, 7.31, 10.75], [-10.11, 10.38, 11.77], [-10.11, 6.71, 12.73], [-8.09, 7.82, 13.08], [-10.11, 4.99, 14.31], [-12.14, 6.1, 14.66], [-10.11, 9.17, 15.63], [-10.11, 5.5, 16.59], [-12.14, 6.61, 16.94], [-8.09, 10.52, 18.17], [-10.11, 11.63, 18.52], [-10.11, 7.96, 19.49], [-8.09, 11.05, 20.48], [-10.12, 12.21, 20.83], [-8.08, 9.33, 22.21], [-10.11, 10.51, 22.44], [-10.14, 6.91, 23.51], [-8.06, 10.21, 24.38], [-10.1, 11.22, 24.62], [-6.07, 7.16, 6.68], [-4.05, 8.18, 6.82], [-8.09, 4.73, 7.76], [-6.07, 7.85, 8.8], [-4.05, 9.04, 9.07], [-6.07, 6.12, 10.44], [-4.05, 7.31, 10.75], [-6.07, 10.38, 11.77], [-6.07, 6.71, 12.73], [-4.05, 7.82, 13.08], [-6.07, 4.99, 14.31], [-8.09, 6.1, 14.66], [-6.07, 9.17, 15.63], [-6.07, 5.5, 16.59], [-8.09, 6.61, 16.94], [-6.07, 3.78, 18.17], [-8.09, 4.89, 18.52], [-6.07, 7.96, 19.49], [-6.06, 4.28, 20.48], [-8.08, 5.47, 20.81], [-4.04, 9.32, 22.22], [-6.06, 10.49, 22.4], [-6.07, 6.84, 23.38], [-6.07, 3.44, 24.44], [-8.09, 4.53, 24.57], [0.0, 0.42, 6.68], [-12.14, 8.18, 6.82], [0.0, 4.73, 7.76], [0.0, 1.11, 8.8], [-12.14, 9.04, 9.07], [-12.14, 12.86, 10.44], [-12.14, 7.31, 10.75], [0.0, 3.64, 11.77], [-12.14, 13.45, 12.73], [-12.14, 7.82, 13.08], [-12.14, 11.73, 14.31], [0.0, 6.1, 14.66], [0.0, 2.43, 15.63], [-12.14, 12.24, 16.59], [-0.0, 6.61, 16.94], [-12.14, 10.52, 18.17], [0.0, 4.89, 18.52], [0.0, 1.21, 19.49], [-12.14, 11.03, 20.5], [-0.01, 5.45, 20.86], [-12.13, 9.33, 22.23], [-0.01, 3.74, 22.5], [-0.04, 0.12, 23.53], [-12.11, 10.18, 24.4], [-0.0, 4.32, 24.73], [-2.02, 7.16, 6.68], [-2.02, 1.44, 6.82], [-4.05, 4.73, 7.76], [-2.02, 7.85, 8.8], [-2.02, 2.29, 9.07], [-2.02, 6.12, 10.44], [0.0, 7.31, 10.75], [-4.05, 3.64, 11.77], [-2.02, 6.71, 12.73], [-2.02, 1.08, 13.08], [-2.02, 4.99, 14.31], [-4.05, 6.1, 14.66], [-4.05, 2.43, 15.63], [-2.02, 5.5, 16.59], [-4.05, 6.61, 16.94], [-2.02, 3.78, 18.17], [-4.05, 4.89, 18.52], [-2.02, 7.96, 19.49], [-2.02, 4.27, 20.49], [-4.04, 5.45, 20.83], [-2.03, 2.57, 22.24], [-4.05, 3.74, 22.45], [-2.03, 6.8, 23.43], [-2.04, 3.4, 24.45], [-4.06, 4.45, 24.65], [-5.11, 7.61, 48.58], [-2.07, 4.02, 49.32], [-2.37, 5.27, 47.21], [-4.62, 5.9, 47.06], [-4.97, 7.23, 45.12], [-2.01, 3.91, 45.17], [-2.36, 5.28, 43.2], [-4.61, 5.9, 43.2], [-4.97, 7.2, 41.24], [-2.0, 3.87, 41.24], [-2.36, 5.28, 39.29], [-4.61, 5.9, 39.29], [-4.97, 7.2, 37.34], [-2.0, 3.87, 37.34], [-2.36, 5.28, 35.38], [-4.61, 5.9, 35.38], [-4.97, 7.2, 33.43], [-2.0, 3.87, 33.43], [-2.34, 5.27, 31.5], [-4.61, 5.88, 31.48], [-4.96, 7.16, 29.52], [-1.99, 3.84, 29.52], [-2.46, 5.61, 27.98], [-4.69, 5.99, 27.44], [-8.75, 6.26, 48.58], [-3.69, 9.41, 49.32], [-6.01, 3.92, 47.21], [-8.26, 4.55, 47.06], [-8.62, 5.88, 45.12], [-3.62, 9.3, 45.17], [-6.0, 3.93, 43.2], [-8.26, 4.55, 43.2], [-8.62, 5.85, 41.24], [-3.62, 9.27, 41.24], [-6.0, 3.93, 39.29], [-8.26, 4.55, 39.29], [-8.62, 5.85, 37.34], [-3.62, 9.27, 37.34], [-6.0, 3.93, 35.38], [-8.26, 4.55, 35.38], [-8.62, 5.85, 33.43], [-3.62, 9.27, 33.43], [-5.99, 3.92, 31.5], [-8.26, 4.54, 31.5], [-8.65, 5.88, 29.6], [-3.58, 9.2, 29.54], [-6.08, 4.2, 28.0], [-8.32, 4.63, 27.62], [-10.37, 11.66, 48.58], [-7.33, 8.06, 49.32], [-7.62, 9.32, 47.21], [-9.88, 9.94, 47.06], [-10.23, 11.28, 45.12], [-7.27, 7.95, 45.17], [-7.62, 9.32, 43.2], [-9.87, 9.94, 43.2], [-10.23, 11.25, 41.24], [-7.26, 7.92, 41.24], [-7.62, 9.32, 39.29], [-9.87, 9.94, 39.29], [-10.23, 11.25, 37.34], [-7.26, 7.92, 37.34], [-7.62, 9.32, 35.38], [-9.87, 9.94, 35.38], [-10.23, 11.25, 33.43], [-7.26, 7.92, 33.43], [-7.63, 9.33, 31.51], [-9.89, 9.95, 31.47], [-10.26, 11.26, 29.54], [-7.25, 7.88, 29.55], [-7.75, 9.59, 27.99], [-9.95, 10.02, 27.52], [0.15, 3.56, 48.58], [-10.97, 6.72, 49.32], [-11.27, 7.97, 47.21], [-13.52, 8.6, 47.06], [0.29, 3.19, 45.12], [-10.91, 6.6, 45.17], [-11.26, 7.98, 43.2], [-13.51, 8.6, 43.2], [0.28, 3.16, 41.24], [-10.9, 6.57, 41.24], [-11.26, 7.98, 39.29], [-13.51, 8.6, 39.29], [0.28, 3.16, 37.34], [-10.9, 6.57, 37.34], [-11.26, 7.98, 35.38], [-13.51, 8.6, 35.38], [0.28, 3.16, 33.43], [-10.9, 6.57, 33.43], [-11.28, 7.99, 31.5], [-13.52, 8.62, 31.46], [0.3, 3.17, 29.49], [-10.93, 6.57, 29.51], [-11.44, 8.28, 27.9], [0.54, 2.03, 27.39], [-3.49, 2.22, 48.58], [1.57, 5.37, 49.32], [1.28, 6.62, 47.21], [-0.98, 7.25, 47.06], [-3.36, 1.84, 45.12], [-12.52, 12.0, 45.17], [1.28, 6.63, 43.2], [-0.97, 7.25, 43.2], [-3.36, 1.81, 41.24], [-12.52, 11.96, 41.24], [1.28, 6.63, 39.29], [-0.97, 7.25, 39.29], [-3.36, 1.81, 37.34], [-12.52, 11.96, 37.34], [1.28, 6.63, 35.38], [-0.97, 7.25, 35.38], [-3.36, 1.81, 33.43], [-12.52, 11.96, 33.43], [1.29, 6.63, 31.49], [-0.97, 7.24, 31.47], [-3.31, 1.74, 29.47], [-12.53, 11.99, 29.48], [1.13, 7.0, 27.89], [-1.08, 7.39, 27.33]], "relaxed_positions_A": [[-10.11, 7.16, 6.68], [-8.09, 8.18, 6.82], [-10.11, 11.47, 7.76], [-10.11, 7.85, 8.8], [-8.09, 9.04, 9.07], [-10.11, 6.12, 10.44], [-8.09, 7.31, 10.75], [-10.11, 10.38, 11.77], [-10.11, 6.71, 12.73], [-8.09, 7.82, 13.08], [-10.11, 4.99, 14.31], [-12.14, 6.1, 14.66], [-10.11, 9.17, 15.63], [-10.11, 5.5, 16.59], [-12.14, 6.61, 16.94], [-8.09, 10.52, 18.17], [-10.11, 11.63, 18.52], [-10.11, 7.96, 19.49], [-8.08, 11.03, 20.44], [-10.05, 12.17, 20.73], [-8.06, 9.35, 22.15], [-10.09, 10.51, 22.33], [-10.26, 6.87, 23.32], [-8.02, 10.17, 24.33], [-10.08, 11.15, 24.5], [-6.07, 7.16, 6.68], [-4.05, 8.18, 6.82], [-8.09, 4.73, 7.76], [-6.07, 7.85, 8.8], [-4.05, 9.04, 9.07], [-6.07, 6.12, 10.44], [-4.05, 7.31, 10.75], [-6.07, 10.38, 11.77], [-6.07, 6.71, 12.73], [-4.05, 7.82, 13.08], [-6.07, 4.99, 14.31], [-8.09, 6.1, 14.66], [-6.07, 9.17, 15.63], [-6.07, 5.5, 16.59], [-8.09, 6.61, 16.94], [-6.07, 3.78, 18.17], [-8.09, 4.89, 18.52], [-6.07, 7.96, 19.49], [-6.06, 4.27, 20.45], [-8.06, 5.45, 20.74], [-4.05, 9.36, 22.18], [-6.05, 10.48, 22.31], [-6.08, 6.87, 23.25], [-6.08, 3.51, 24.42], [-8.09, 4.59, 24.39], [0.0, 0.42, 6.68], [-12.14, 8.18, 6.82], [0.0, 4.73, 7.76], [0.0, 1.11, 8.8], [-12.14, 9.04, 9.07], [-12.14, 12.86, 10.44], [-12.14, 7.31, 10.75], [0.0, 3.64, 11.77], [-12.14, 13.45, 12.73], [-12.14, 7.82, 13.08], [-12.14, 11.73, 14.31], [0.0, 6.1, 14.66], [0.0, 2.43, 15.63], [-12.14, 12.24, 16.59], [0.0, 6.61, 16.94], [-12.14, 10.52, 18.17], [0.0, 4.89, 18.52], [0.0, 1.21, 19.49], [-12.14, 11.09, 20.49], [-0.07, 5.37, 20.78], [-12.08, 9.38, 22.11], [-0.01, 3.66, 22.42], [-0.11, 0.11, 24.47], [-12.06, 10.08, 24.27], [0.03, 4.18, 24.63], [-2.02, 7.16, 6.68], [-2.02, 1.44, 6.82], [-4.05, 4.73, 7.76], [-2.02, 7.85, 8.8], [-2.02, 2.29, 9.07], [-2.02, 6.12, 10.44], [0.0, 7.31, 10.75], [-4.05, 3.64, 11.77], [-2.02, 6.71, 12.73], [-2.02, 1.08, 13.08], [-2.02, 4.99, 14.31], [-4.05, 6.1, 14.66], [-4.05, 2.43, 15.63], [-2.02, 5.5, 16.59], [-4.05, 6.61, 16.94], [-2.02, 3.78, 18.17], [-4.05, 4.89, 18.52], [-2.02, 7.96, 19.49], [-2.03, 4.24, 20.46], [-4.06, 5.45, 20.76], [-2.09, 2.62, 22.21], [-4.07, 3.75, 22.37], [-1.93, 6.77, 23.26], [-2.11, 3.41, 24.4], [-4.06, 4.53, 24.48], [-5.13, 7.72, 48.28], [-2.1, 4.13, 49.03], [-2.39, 5.38, 46.91], [-4.64, 6.01, 46.77], [-5.0, 7.35, 44.82], [-2.03, 4.02, 44.88], [-2.38, 5.39, 42.9], [-4.64, 6.01, 42.9], [-5.0, 7.32, 40.94], [-2.02, 3.98, 40.95], [-2.38, 5.39, 38.99], [-4.64, 6.01, 38.99], [-5.0, 7.32, 37.04], [-2.02, 3.98, 37.04], [-2.38, 5.39, 35.09], [-4.64, 6.01, 35.09], [-5.0, 7.32, 33.13], [-2.02, 3.98, 33.13], [-2.36, 5.38, 31.18], [-4.63, 5.98, 31.2], [-4.97, 7.24, 29.22], [-2.0, 3.95, 29.23], [-2.44, 5.74, 27.68], [-4.7, 6.05, 27.17], [-8.77, 6.37, 48.28], [-3.71, 9.52, 49.03], [-6.03, 4.04, 46.91], [-8.28, 4.66, 46.77], [-8.64, 6.0, 44.82], [-3.65, 9.41, 44.88], [-6.02, 4.04, 42.9], [-8.28, 4.66, 42.9], [-8.64, 5.97, 40.94], [-3.64, 9.38, 40.95], [-6.02, 4.04, 38.99], [-8.28, 4.66, 38.99], [-8.64, 5.97, 37.04], [-3.64, 9.38, 37.04], [-6.02, 4.04, 35.09], [-8.28, 4.66, 35.09], [-8.64, 5.97, 33.13], [-3.64, 9.38, 33.13], [-6.02, 4.02, 31.18], [-8.29, 4.65, 31.2], [-8.69, 5.98, 29.29], [-3.59, 9.27, 29.27], [-6.09, 4.23, 27.67], [-8.33, 4.71, 27.35], [-10.39, 11.77, 48.28], [-7.35, 8.18, 49.03], [-7.65, 9.43, 46.91], [-9.9, 10.06, 46.77], [-10.25, 11.39, 44.82], [-7.29, 8.07, 44.88], [-7.64, 9.44, 42.9], [-9.89, 10.06, 42.9], [-10.25, 11.36, 40.94], [-7.28, 8.03, 40.95], [-7.64, 9.44, 38.99], [-9.89, 10.06, 38.99], [-10.25, 11.36, 37.04], [-7.28, 8.03, 37.04], [-7.64, 9.44, 35.09], [-9.89, 10.06, 35.09], [-10.25, 11.36, 33.13], [-7.28, 8.03, 33.13], [-7.66, 9.43, 31.18], [-9.92, 10.08, 31.18], [-10.36, 11.4, 29.25], [-7.26, 7.95, 29.25], [-7.75, 9.66, 27.66], [-9.95, 10.12, 27.31], [0.13, 3.68, 48.28], [-11.0, 6.83, 49.03], [-11.29, 8.08, 46.91], [-13.54, 8.71, 46.77], [0.26, 3.3, 44.82], [-10.93, 6.72, 44.88], [-11.28, 8.09, 42.9], [-13.54, 8.71, 42.9], [0.26, 3.27, 40.94], [-10.92, 6.68, 40.95], [-11.28, 8.09, 38.99], [-13.54, 8.71, 38.99], [0.26, 3.27, 37.04], [-10.92, 6.68, 37.04], [-11.28, 8.09, 35.09], [-13.54, 8.71, 35.09], [0.26, 3.27, 33.13], [-10.92, 6.68, 33.13], [-11.3, 8.1, 31.19], [-13.54, 8.75, 31.18], [0.34, 3.37, 29.25], [-10.98, 6.69, 29.19], [-11.48, 8.4, 27.56], [0.52, 2.29, 27.19], [-3.52, 2.33, 48.28], [1.55, 5.48, 49.03], [1.25, 6.73, 46.91], [-1.0, 7.36, 46.77], [-3.38, 1.95, 44.82], [-12.55, 12.11, 44.88], [1.26, 6.74, 42.9], [-0.99, 7.36, 42.9], [-3.38, 1.92, 40.94], [-12.54, 12.07, 40.95], [1.26, 6.74, 38.99], [-0.99, 7.36, 38.99], [-3.38, 1.92, 37.04], [-12.54, 12.07, 37.04], [1.26, 6.74, 35.09], [-0.99, 7.36, 35.09], [-3.38, 1.92, 33.13], [-12.54, 12.07, 33.13], [1.29, 6.74, 31.12], [-0.98, 7.35, 31.2], [-3.3, 1.82, 29.19], [-12.59, 12.24, 29.03], [1.17, 7.11, 27.03], [-1.16, 7.56, 27.07]], "largest_force_eV_per_A": 0.026}, "run_times": ["structure search with the learned potential PET-MAD and D3 (220 atoms): 396 s on 16 vCPUs (AMD EPYC).", "r²SCAN+rVV10 potentials and edges of a bulk crystal in our DFT code, 2 runs (4 to 5 atoms): 7 to 9 s each on 16 vCPUs (Intel Xeon).", "HSE06 band edges of a bulk crystal in our DFT code (5 atoms): 28 s on 16 vCPUs (AMD EPYC).", "HSE06 band edges of a bulk crystal in our DFT code (4 atoms): 6 s on 16 vCPUs (AMD EPYC).", "r²SCAN+rVV10 relaxation of a slab in our DFT code, 5 runs (100 to 220 atoms): 162 to 2,630 s each on 16 vCPUs (Intel Xeon).", "r²SCAN+rVV10 single point of a slab in our DFT code, 2 runs (220 atoms): 439 to 458 s each on 60 vCPUs (Intel Xeon).", "r²SCAN+rVV10 single point of a slab in our DFT code, 3 runs (100 to 120 atoms): 54 to 278 s each on 16 vCPUs (Intel Xeon)."]}